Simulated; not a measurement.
{"material": "Pm-3m SmRh(110) on F-43m AlAs(110)", "family": "metals on semiconductors and insulators", "design": {"substrate": "AlAs", "film": "SmRh", "fit": 1}, "method": "One abrupt interface between two stoichiometric slabs in vacuum, at 0 K, with the film strained to the substrate. Each crystal was relaxed beforehand in r²SCAN+rVV10 in VASP. The learned potential PET-MAD ranked its faces and endings, and with D3 chose the arrangement, and but for a ferromagnet set the film's thinning and inner displacements and each slab's far face, which DFT holds as they are. r²SCAN+rVV10 in our DFT code (PAW, 480 eV, dipole correction) relaxed up to 6 Å on each side of the interface, and the same atoms of each slab alone, for up to three pairs of endings. The values are those of the pair with the highest work of separation less what its two cuts cost in the potential. Band edges are those of the unstrained bulk crystals in HSE06, plus any spin–orbit shift from r²SCAN in VASP, lined up by the atoms' potentials in each slab's middle, and followed to the interface along any field there.", "check_against_measurements": {"summary": "The barriers were compared with published measurements on 249 pairs, whatever face was measured and with a pair's two barriers related by its measured gap, and were 0.45 eV off for electrons and 0.53 for holes (root mean square), with the largest misses on wide gaps. Their differences between two substrates under one metal beat predicting none, though for electrons only narrowly without the gaps of over 5 eV, but those between two metals on one substrate didn't: they were 0.44 eV off against 0.38, though 70% of those measured at 0.2 eV or more had the right sign. The works were compared with those of 62 pairs, mostly from liquid drops on ceramics or glass and then raised by 28% (the median by which the solid metals' calculated surface energies exceed their liquids' measured surface tensions), and were 0.76 J/m² too high on average, most of all on nitrides, SiC and diamond, and their differences were worse than predicting none (1.04 against 0.54 J/m²). The dipole is unchecked. Where two metals' barriers were calculated to differ by 0.65 eV or more, the measured difference was typically a third of that, so a ranking of metals is the calculation's, and may not hold in real contacts. The 25 electron barriers that were calculated at 0.6 eV or less, with 1.5 eV or more for holes, were 0.5 eV too low on average. About a fifth of the library was added after this comparison: most of its magnets, ordered alloys and semimetals, every crystal of over 24 atoms, and those with Pr, Nd or a noble gas. Eleven electron barriers with those metals, seven of them Cr's, were then 0.77 eV off, or 0.43 without Cr on BN, which was 2.2 eV too low. Three more were stopped unfinished.", "properties": {"electron barrier": {"bar": "missed, with an error in a change of substrate of 0.63 eV, against a bar of 0.40 and 1.31 for predicting no change", "least_change_taken_as_resolved": "0.65 eV"}, "hole barrier": {"bar": "missed, with an error in a change of substrate of 0.80 eV, against a bar of 0.40 and 1.71 for predicting no change", "least_change_taken_as_resolved": "0.8 eV"}}, "failed": {"a barrier's change between two metals on one substrate": "an error of 0.44 eV, against a bar of 0.40 and 0.38 for predicting no change", "work of separation": "an error in a change of 1.04 J/m², against a bar of 0.45 and 0.54 for predicting no change"}}, "warnings": ["The 4f electrons of Sm are held in the core, as for a trivalent atom.", "Nothing tests whether the two crystals would react, or whether this interface could be grown. Other faces, endings or oxygen contents can give very different values."], "caution": "Some of these results are doubtful; see the notes after them.", "substrate": {"formula": "AlAs", "space_group": "F-43m", "lattice_lengths_A": [5.667, 5.667, 5.667], "face": "(110)", "cells_in_the_ending": 1, "outer_planes_before_relaxing": "AlAs, AlAs at 2.0 Å", "hse06_gap_eV": 1.98, "spin_orbit_coupling_included": true, "bare_ionisation_energy_eV": 5.74, "bare_electron_affinity_eV": 3.76}, "film": {"formula": "SmRh", "space_group": "Pm-3m", "lattice_lengths_A": [3.468, 3.468, 3.468], "face": "(110)", "cells_in_the_ending": 1, "outer_planes_before_relaxing": "SmRh, SmRh at 2.5 Å", "bare_work_function_eV": 3.41}, "fit": "4 cells of SmRh(110) on 3 of AlAs(110), with [001] along [1-1-2], in 68.1 Å² and 94 atoms; the film is strained by +0.1% and +0.1% in the plane and +0.1% along its normal", "values": {"electron_barrier_eV": 0.6, "hole_barrier_eV": 1.38, "work_of_separation_J_per_m2": 1.88, "shortest_distance_across_A": 2.38, "interface_dipole_eV": -0.95}, "standard_errors": {}, "definitions": {"electron_barrier_eV": "The substrate's conduction edge less the Fermi level.", "hole_barrier_eV": "The Fermi level less the substrate's valence edge.", "work_of_separation_J_per_m2": "The energy to part the interface into two relaxed slabs, with the film still strained.", "shortest_distance_across_A": "The shortest distance between an atom of the substrate and one of the film.", "interface_dipole_eV": "How far joining raises the film's levels against the substrate's, from where a common vacuum level puts them."}, "search": ["the learned potential PET-MAD, with D3's dispersion, relaxed 32 placings, and has a work of separation of 2.07 J/m² for this one", "AlAs ends, before relaxing and in one cell of its face, in AlAs, AlAs at 2.0 Å", "SmRh ends, before relaxing and in one cell of its face, in SmRh, SmRh at 2.5 Å", "the potential has no spin, and was given Y in place of Sm"], "other_endings": [], "bonding": "shortest distance across 2.38 Å (Rh–Al, the film's atom first); contacts within 1.17 times their covalent radii and 0.7 Å of both atoms' shortest: Rh–Al 5.9 per nm² at 2.38–2.49 Å, Rh–As 5.9 per nm² at 2.51–2.91 Å, Sm–As 8.8 per nm² at 2.82–3.13 Å, Sm–Al 4.4 per nm² at 3.01–3.16 Å", "structure": {"cell_A": [[4.007, 5.667, 0.0], [-8.015, 5.667, 0.0], [0.0, 0.0, 40.96]], "symbols": "Al As Al As Al As Al As Al As Al As Al As Al As Al As Al As Al As Al As Al As Al As Al As Al As Al As Al As Al As Al As Al As Al As Al As Al As Al As Al As Al As Sm Rh Sm Rh Sm Rh Sm Rh Sm Rh Sm Rh Sm Rh Sm Rh Sm Rh Sm Rh Sm Rh Sm Rh Sm Rh Sm Rh Sm Rh Sm Rh Sm Rh Sm Rh Sm Rh Sm Rh", "substrate_atoms": 54, "positions_from_the_learned_potential_A": [[-4.01, 5.24, 7.25], [-2.01, 9.75, 6.57], [-2.0, 8.52, 8.69], [-4.01, 7.09, 8.81], [-4.01, 5.65, 10.81], [-2.0, 9.89, 10.77], [-2.0, 8.5, 12.79], [-4.01, 7.08, 12.79], [-4.01, 5.67, 14.8], [-6.01, 4.25, 14.8], [-2.0, 8.5, 16.8], [-4.01, 7.08, 16.8], [-4.06, 5.68, 18.8], [-1.99, 9.87, 18.89], [-2.0, 8.51, 20.98], [-4.01, 7.06, 20.83], [-3.84, 6.07, 23.07], [-2.07, 9.4, 23.29], [-4.01, 10.91, 7.25], [2.0, 4.08, 6.57], [2.0, 2.85, 8.69], [-0.0, 1.43, 8.81], [-4.01, 11.32, 10.81], [2.0, 4.22, 10.77], [2.0, 2.83, 12.79], [0.0, 1.42, 12.79], [0.0, 0.0, 14.8], [2.0, 4.25, 14.8], [2.0, 2.83, 16.8], [0.0, 1.42, 16.8], [-3.96, 11.3, 18.77], [2.02, 4.29, 18.78], [-5.95, 8.57, 20.77], [0.05, 1.5, 20.66], [-0.92, 1.11, 22.84], [2.27, 4.37, 22.75], [-0.0, 5.24, 7.25], [-2.01, 4.08, 6.57], [-2.0, 2.85, 8.69], [-0.0, 7.09, 8.81], [0.0, 5.65, 10.81], [-2.0, 4.22, 10.77], [-2.0, 2.83, 12.79], [-0.0, 7.08, 12.79], [-0.0, 5.67, 14.8], [-2.0, 4.25, 14.8], [-2.0, 2.83, 16.8], [0.0, 7.08, 16.8], [-0.01, 5.66, 18.78], [-2.04, 4.31, 18.73], [-2.03, 2.79, 20.58], [-0.02, 7.02, 20.83], [0.04, 5.38, 22.71], [-1.94, 3.86, 22.75], [0.1, 7.96, 34.39], [-0.9, 2.28, 34.15], [2.11, 6.54, 31.99], [-2.9, 3.7, 32.07], [0.1, 7.95, 29.64], [-0.9, 2.28, 29.64], [2.1, 6.57, 27.28], [-2.95, 3.66, 27.26], [0.13, 8.04, 24.69], [-0.97, 2.26, 24.92], [-3.91, 10.79, 34.39], [-4.9, 5.12, 34.15], [-1.9, 9.37, 31.99], [-6.91, 6.53, 32.07], [-3.91, 10.79, 29.64], [-4.91, 5.12, 29.64], [-1.9, 9.33, 27.29], [-6.93, 6.54, 27.25], [-3.95, 10.65, 24.98], [-4.97, 5.24, 25.02], [-1.9, 5.12, 34.39], [1.11, 5.12, 34.15], [0.1, 3.7, 31.99], [-0.9, 6.53, 32.07], [-1.9, 5.12, 29.64], [1.1, 5.12, 29.64], [0.13, 3.7, 27.33], [-0.81, 6.6, 27.3], [-1.87, 5.2, 25.18], [1.02, 5.24, 25.0], [-5.91, 7.96, 34.39], [-2.9, 7.95, 34.15], [-3.9, 6.54, 31.99], [-4.91, 9.37, 32.07], [-5.91, 7.95, 29.64], [-2.9, 7.95, 29.64], [-3.97, 6.57, 27.35], [-4.96, 9.33, 27.24], [-6.06, 7.89, 24.77], [-3.12, 7.67, 24.86]], "relaxed_positions_A": [[-4.01, 5.24, 7.25], [-2.01, 9.75, 6.57], [-2.0, 8.52, 8.69], [-4.01, 7.09, 8.81], [-4.01, 5.65, 10.81], [-2.0, 9.89, 10.77], [-2.0, 8.5, 12.79], [-4.01, 7.08, 12.79], [-4.01, 5.67, 14.8], [-6.01, 4.25, 14.8], [-2.0, 8.5, 16.8], [-4.01, 7.08, 16.8], [-4.08, 5.68, 18.8], [-2.01, 9.85, 18.9], [-2.03, 8.48, 21.02], [-4.05, 7.03, 20.83], [-3.86, 5.89, 23.01], [-2.11, 9.25, 23.36], [-4.01, 10.91, 7.25], [2.0, 4.08, 6.57], [2.0, 2.85, 8.69], [-0.0, 1.43, 8.81], [-4.01, 11.32, 10.81], [2.0, 4.22, 10.77], [2.0, 2.83, 12.79], [0.0, 1.42, 12.79], [0.0, 0.0, 14.8], [2.0, 4.25, 14.8], [2.0, 2.83, 16.8], [0.0, 1.42, 16.8], [-3.97, 11.3, 18.78], [2.02, 4.28, 18.78], [-5.96, 8.58, 20.79], [0.04, 1.54, 20.65], [-0.86, 1.12, 22.85], [2.26, 4.44, 22.75], [-0.0, 5.24, 7.25], [-2.01, 4.08, 6.57], [-2.0, 2.85, 8.69], [-0.0, 7.09, 8.81], [0.0, 5.65, 10.81], [-2.0, 4.22, 10.77], [-2.0, 2.83, 12.79], [0.0, 7.08, 12.79], [0.0, 5.67, 14.8], [-2.0, 4.25, 14.8], [-2.0, 2.83, 16.8], [0.0, 7.08, 16.8], [-0.01, 5.67, 18.8], [-2.05, 4.32, 18.71], [-2.06, 2.81, 20.58], [-0.04, 7.03, 20.82], [0.03, 5.41, 22.71], [-1.97, 3.93, 22.71], [0.18, 7.93, 34.59], [-0.81, 2.26, 34.35], [2.19, 6.52, 32.19], [-2.82, 3.68, 32.27], [0.18, 7.93, 29.84], [-0.82, 2.26, 29.84], [2.18, 6.57, 27.37], [-2.87, 3.66, 27.38], [0.19, 8.1, 24.74], [-0.94, 2.32, 24.9], [-3.82, 10.77, 34.59], [-4.82, 5.09, 34.35], [-1.82, 9.35, 32.19], [-6.83, 6.51, 32.27], [-3.82, 10.76, 29.84], [-4.82, 5.1, 29.84], [-1.83, 9.32, 27.39], [-6.87, 6.51, 27.37], [-3.93, 10.62, 25.04], [-5.05, 5.25, 25.01], [-1.82, 5.1, 34.59], [1.19, 5.09, 34.35], [0.19, 3.68, 32.19], [-0.82, 6.51, 32.27], [-1.82, 5.1, 29.84], [1.19, 5.1, 29.84], [0.19, 3.69, 27.45], [-0.73, 6.63, 27.43], [-1.85, 5.27, 25.25], [1.0, 5.24, 25.0], [-5.83, 7.93, 34.59], [-2.81, 7.93, 34.35], [-3.82, 6.52, 32.19], [-4.82, 9.35, 32.27], [-5.83, 7.93, 29.84], [-2.82, 7.93, 29.84], [-3.93, 6.58, 27.43], [-4.91, 9.34, 27.35], [-6.06, 7.89, 24.78], [-3.28, 7.52, 24.76]], "largest_force_eV_per_A": 0.078}, "notes_on_the_results": {"known_limit": "The crystals have begun to react or mix, which the values include, where atoms have lost at least half of their shortest bonds to their own crystal and are bonded to the other: 1 As of AlAs (from Al to Rh). Against measurements of liquid metals on crystals with a gap, this method's works of separation did worse than predicting no change. They are those of ideal, clean faces, and can be many times the measured ones, above all on diamond, SiC and nitrides. Where our DFT code holds a lanthanide's 4f shell in the core, it uses pslibrary's PAW files with an added f projector. That projector was set by agreement with VASP, so a repeat in VASP isn't wholly independent. Our DFT code often warns that a k-mesh, which is shifted off Γ, lacks the crystal's symmetry. For 107 bulk crystals with that warning, the HSE06 gaps were within 0.1 eV of VASP's. Its effect on the slabs is untested. ", "warnings": ["The interface has rearranged, moving an atom of Al in AlAs by 1.4 Å. The work includes that, and another search could end elsewhere."]}, "run_times": ["structure search with the learned potential PET-MAD and D3 (94 atoms): 151 s on 16 vCPUs (AMD EPYC).", "r²SCAN+rVV10 potentials and edges of a bulk crystal in our DFT code (2 atoms): 4 s on 16 vCPUs (AMD EPYC).", "HSE06 band edges of a bulk crystal in our DFT code (2 atoms): 6 s on 16 vCPUs (AMD EPYC).", "r²SCAN+rVV10 relaxation of a slab in our DFT code, 3 runs (40 to 94 atoms): 17 to 123 s each on 16 vCPUs (AMD EPYC).", "r²SCAN+rVV10 single point of a slab in our DFT code, 3 runs (40 to 94 atoms): 53 to 263 s each on 16 vCPUs (AMD EPYC, Intel Xeon)."]}